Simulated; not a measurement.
{"subject": "Diffusion of P along the Σ5 (310)[001] symmetric tilt boundary of Rh (fcc)", "series": ["Solutes and the host's own atoms diffusing along the Σ5 (310)[001] symmetric tilt boundary of Rh (fcc), in which the moving element changes", "Diffusion of P along grain boundaries of Rh (fcc), in which the boundary changes", "Diffusion of P along the Σ5 (310)[001] symmetric tilt boundary of metals, in which the host changes"], "method": "Plane-wave PAW r²SCAN, at a cutoff of 450 eV, with no spin–orbit coupling, zero-point energy, tunnelling or entropy. The periodic cell has 152 sites and one defect, 9.7 Å from its images. Its size is fixed, as are the atoms at its second boundary, 11.8 Å away. The perfect crystal's cell has 108 sites, and meshes that are about as dense. A learned potential proposed the defect's forms and the hops between them, some of several atoms at once, within about 4.5 Å of the boundary. An optimiser of ours then relaxed on r²SCAN's forces the forms that might be lowest, and the forms and saddles of the lowest routes, aiming at 0.03 eV/Å, on 4 k-points and with a Gaussian smearing of 0.25 eV. Those runs had no spin. It passed by those of the host's hops that the potential, corrected by the case's DFT results, put about 0.3 eV or more under their route's top. Hops in which atoms pass from site to site in a ring round the cell were left out. Each relaxed hop was traced from end to end, in steps that move no atom by more than about 1 Å, so a short one may have no points but its ends and its top. No frequencies were calculated. Each energy is a single point on 28 k-points, with a search for lower electronic states, extrapolated from a smearing of 0.15 eV. There the program solves a few k-points and interpolates to the rest, and the search's trials take a coarser mesh. The other methods are such single points on r²SCAN's deciding structures, on 28 k-points, scaled to their own volume of Rh: PBEsol (360 eV, lengths × 0.9943) and RPBE (360 eV, lengths × 1.0142). Lengths, charges and moments are r²SCAN's. A route is a chain of hops that carries P on without end, at least partly along the named direction, and its migration barrier is its highest point over that defect's lowest form. A guest and its vacancy or extra atom travel together, within about half the cell's width, so routes on which they part are left out. Each activation energy counts from the lowest state in its own cell, so where the boundary binds the mover it can have a higher one than the crystal and still carry more. An activation energy adds the cost of forming that defect from the lowest state of P in the same cell, with the host's atoms taken from or given to the perfect crystal.", "known_errors": "In random cases without a gap, a second search, twice as hard and on another potential, changed the easiest direction's value by 0.03 eV on average (2% of the mean value), and by over 0.1 eV in 4 of 32, and the other direction's by 0.02 eV on average (1% of the mean value), and by over 0.1 eV in 3 of 32. In tests, mostly of metals' grain boundaries, a new search in a cell of about twice the area changed the easiest direction's value by 0.15 eV on average (8% of the mean value), and by over 0.1 eV in 7 of 12, and the other direction's by 0.13 eV on average (6% of the mean value), and by over 0.1 eV in 3 of 11. One ordered boundary or interface at 0 K isn't a real one, which is more disordered and has many routes.", "lab_check": "This sort missed its lab check, of activation energies in metals. Differences between guests in one metal were off by 0.41 eV, or 148% of their measured size. Differences between metals' self-diffusion were off by 0.50 eV, or 54% of their measured size. Most guests' measurements are of the triple product, which includes segregation, and were compared with the route's top over the guest in the perfect crystal. The median of three of our higher-energy boundaries stood for a polycrystal. Each was taken in its easiest direction, though a real polycrystal needs the harder ones too.", "clean_boundary": {"method": "r²SCAN", "crystal": "fcc", "sigma": 5, "disorientation_deg": 36.87, "energy_J_m2": 1.458, "excess_volume_A": 0.35, "work_of_separation_J_m2": 4.14, "roomiest_hole_radius_A": 2.08, "roomiest_hole_radius_in_the_bulk_A": 1.9, "repeat_in_coincidence_cells": 1, "found_by": "A search of 3,467 trials on interatomic potentials, ranked by the learned PET-MAD, varied the grains' slide, the boundary's number of atoms and its repeat, at the crystal's composition. r²SCAN relaxed the lowest candidates, and this is the lowest of those that ended soundly, or the simplest that ties with it."}, "in_the_perfect_crystal": [{"defect": "P on a site", "searched": {"PET-MAD": {"starts": 5, "forms": 1}, "r²SCAN": {"forms": 1}}, "forms": [{"form": "A", "P": {"neighbours_A": {"Rh": [2.61, 2.62, 2.63, 2.64, 2.65, 2.67, 2.67, 2.68, 2.68, 2.7, 2.71, 2.71]}, "next_atom_beyond_those_A": 3.76, "Voronoi_volume_A3": 13.4, "from_the_nearest_Rh_site_A": 0.06, "Bader_charge_e": -0.1}, "over_the_lowest_form_eV": {"r²SCAN": 0.0}}], "lowest_form_over_the_lowest_state_of_P_here_eV": {"r²SCAN": 0.0, "PBEsol": 0.0, "RPBE": 0.0}}, {"defect": "P in place of Rh, with one Rh vacancy", "searched": {"PET-MAD": {"starts": 20, "forms": 6, "paths": 21}, "r²SCAN": {"forms": 1, "paths": 2, "further_tops_looked_at": 1}}, "forms": [{"form": "A", "P": {"neighbours_A": {"Rh": [2.26, 2.26, 2.27, 2.27]}, "next_atom_beyond_those_A": 3.0, "Voronoi_volume_A3": 16.0, "from_the_nearest_Rh_site_A": 1.34, "Bader_charge_e": 0.22}, "emptiest_Rh_site_before_it_was_emptied": {"neighbours_A": {"Rh": [2.69, 2.69, 2.69, 2.69, 2.69, 2.69, 2.69, 2.69, 2.69, 2.69, 2.69, 2.69]}, "next_atom_beyond_those_A": 3.8, "Voronoi_volume_A3": 13.7}, "nearest_atom_to_that_site_now_A": 1.35, "P_to_that_A": 1.35, "over_the_lowest_form_eV": {"r²SCAN": 0.0}}], "lowest_form_over_the_lowest_state_of_P_here_eV": {"r²SCAN": 1.33, "PBEsol": 1.72, "RPBE": 1.25}, "main_hops": [{"hop": 1, "between_forms": ["A", "A"], "atoms_that_move_A": [["Rh", 2.58], ["Rh", 2.58], ["P", 1.9]], "P_at_the_top": {"neighbours_A": {"Rh": [2.22, 2.33, 2.33, 2.4, 2.4, 2.63, 2.67, 2.67]}, "next_atom_beyond_those_A": 2.9, "Voronoi_volume_A3": 12.1, "Bader_charge_e": 0.1}, "top_over_its_two_ends_eV": {"r²SCAN": [0.74, 0.74]}, "top_over_the_lowest_form_eV": {"r²SCAN": 0.74}}], "lowest_route_in_any_direction": {"hops_in_a_repeat": 2, "repeat_A": 3.8, "highest_hop": 1, "migration_barrier_eV": {"r²SCAN": 0.74, "PBEsol": 0.79, "RPBE": 0.65}}}, {"defect": "P as an interstitial, or on a site beside an interstitial Rh atom", "searched": {"PET-MAD": {"starts": 41, "forms": 2, "paths": 21}, "r²SCAN": {"forms": 2, "paths": 3}}, "forms": [{"form": "A", "P": {"neighbours_A": {"Rh": [2.15, 2.15, 2.15, 2.15, 2.15, 2.15]}, "next_atom_beyond_those_A": 3.33, "Voronoi_volume_A3": 9.9, "from_the_nearest_Rh_site_A": 1.9, "Bader_charge_e": 0.57}, "over_the_lowest_form_eV": {"r²SCAN": 0.0}}, {"form": "B", "P": {"neighbours_A": {"Rh": [2.06, 2.06, 2.06, 2.06]}, "next_atom_beyond_those_A": 3.16, "Voronoi_volume_A3": 11.9, "from_the_nearest_Rh_site_A": 1.64, "Bader_charge_e": 0.93}, "over_the_lowest_form_eV": {"r²SCAN": 2.03}}], "lowest_form_over_the_lowest_state_of_P_here_eV": {"r²SCAN": 1.03, "PBEsol": 1.43, "RPBE": 0.8}, "main_hops": [{"hop": 1, "between_forms": ["A", "B"], "atoms_that_move_A": [["P", 1.64]], "P_at_the_top": {"neighbours_A": {"Rh": [2.03, 2.03, 2.03, 2.19]}, "next_atom_beyond_those_A": 2.81, "Voronoi_volume_A3": 11.4, "Bader_charge_e": 0.9}, "top_over_its_two_ends_eV": {"r²SCAN": [2.13, 0.11]}, "top_over_the_lowest_form_eV": {"r²SCAN": 2.13}}], "lowest_route_in_any_direction": {"hops_in_a_repeat": 2, "repeat_A": 2.69, "highest_hop": 1, "migration_barrier_eV": {"r²SCAN": 2.13, "PBEsol": 2.21, "RPBE": 1.97}}}], "at_the_boundary": [{"defect": "P on a site", "searched": {"PET-MAD": {"starts": 23, "forms": 7}, "r²SCAN": {"forms": 1}}, "forms": [{"form": "A", "P": {"height_A": 0.8, "neighbours_A": {"Rh": [2.27, 2.38, 2.38, 2.39, 2.46, 2.65, 2.66, 2.83, 2.84]}, "next_atom_beyond_those_A": 3.39, "Voronoi_volume_A3": 12.9, "from_the_nearest_Rh_site_A": 0.22, "Bader_charge_e": -0.01}, "over_the_lowest_form_eV": {"r²SCAN": 0.0}}], "lowest_form_over_the_lowest_state_of_P_here_eV": {"r²SCAN": 0.39, "PBEsol": 0.37, "RPBE": 0.41}}, {"defect": "P in place of Rh, with one Rh vacancy", "searched": {"PET-MAD": {"starts": 167, "forms": 153, "paths": 823}, "r²SCAN": {"forms": 17, "paths": 14, "further_tops_looked_at": 23}}, "forms": [{"form": "A", "P": {"height_A": 0.46, "neighbours_A": {"Rh": [2.3, 2.3, 2.33, 2.34, 2.4, 2.4]}, "next_atom_beyond_those_A": 3.13, "Voronoi_volume_A3": 13.7, "from_the_nearest_Rh_site_A": 0.77, "Bader_charge_e": 0.12}, "emptiest_Rh_site_before_it_was_emptied": {"height_A": 1.77, "neighbours_A": {"Rh": [2.45, 2.6, 2.63, 2.63, 2.64, 2.64, 2.67, 2.67, 2.72, 2.72]}, "next_atom_beyond_those_A": 3.56, "Voronoi_volume_A3": 14.3}, "nearest_atom_to_that_site_now_A": 2.04, "P_to_that_A": 2.04, "over_the_lowest_form_eV": {"r²SCAN": 0.0}}, {"form": "B", "P": {"height_A": 0.8, "neighbours_A": {"Rh": [2.26, 2.36, 2.38, 2.38, 2.44, 2.63, 2.69, 2.83, 2.86]}, "next_atom_beyond_those_A": 3.41, "Voronoi_volume_A3": 12.7, "from_the_nearest_Rh_site_A": 0.22, "Bader_charge_e": 0.01}, "emptiest_Rh_site_before_it_was_emptied": {"height_A": 1.77, "neighbours_A": {"Rh": [2.45, 2.6, 2.63, 2.63, 2.64, 2.64, 2.67, 2.67, 2.72, 2.72]}, "next_atom_beyond_those_A": 3.56, "Voronoi_volume_A3": 14.3}, "nearest_atom_to_that_site_now_A": 2.15, "P_to_that_A": 4.63, "over_the_lowest_form_eV": {"r²SCAN": 0.39}}, {"form": "C", "P": {"height_A": 0.78, "neighbours_A": {"Rh": [2.25, 2.35, 2.36, 2.39, 2.4, 2.67, 2.76, 2.8, 2.89]}, "next_atom_beyond_those_A": 3.35, "Voronoi_volume_A3": 12.7, "from_the_nearest_Rh_site_A": 0.22, "Bader_charge_e": 0.03}, "emptiest_Rh_site_before_it_was_emptied": {"height_A": 0.58, "neighbours_A": {"Rh": [2.45, 2.59, 2.59, 2.6, 2.61, 2.7, 2.7, 2.72, 2.72]}, "next_atom_beyond_those_A": 3.22, "Voronoi_volume_A3": 14.4}, "nearest_atom_to_that_site_now_A": 2.21, "P_to_that_A": 5.03, "over_the_lowest_form_eV": {"r²SCAN": 0.5}}, {"form": "D", "P": {"height_A": 1.0, "neighbours_A": {"Rh": [2.24, 2.26, 2.28, 2.33, 2.49, 2.5, 2.73]}, "next_atom_beyond_those_A": 3.14, "Voronoi_volume_A3": 12.9, "from_the_nearest_Rh_site_A": 1.44, "Bader_charge_e": 0.14}, "emptiest_Rh_site_before_it_was_emptied": {"height_A": 0.58, "neighbours_A": {"Rh": [2.45, 2.59, 2.59, 2.6, 2.61, 2.7, 2.7, 2.72, 2.72]}, "next_atom_beyond_those_A": 3.22, "Voronoi_volume_A3": 14.4}, "nearest_atom_to_that_site_now_A": 1.85, "P_to_that_A": 3.46, "host_atoms_well_off_their_sites": 2, "over_the_lowest_form_eV": {"r²SCAN": 0.58}}, {"form": "E", "P": {"height_A": 0.55, "neighbours_A": {"Rh": [2.28, 2.29, 2.32, 2.33, 2.38, 2.45]}, "next_atom_beyond_those_A": 2.96, "Voronoi_volume_A3": 13.0, "from_the_nearest_Rh_site_A": 1.04, "Bader_charge_e": 0.14}, "emptiest_Rh_site_before_it_was_emptied": {"height_A": 0.58, "neighbours_A": {"Rh": [2.45, 2.59, 2.59, 2.6, 2.61, 2.7, 2.7, 2.72, 2.72]}, "next_atom_beyond_those_A": 3.22, "Voronoi_volume_A3": 14.4}, "nearest_atom_to_that_site_now_A": 1.74, "P_to_that_A": 3.99, "host_atoms_well_off_their_sites": 3, "over_the_lowest_form_eV": {"r²SCAN": 0.79}}], "lowest_form_over_the_lowest_state_of_P_here_eV": {"r²SCAN": 1.21, "PBEsol": 1.41, "RPBE": 1.19}, "main_hops": [{"hop": 1, "between_forms": ["E", "C"], "atoms_that_move_A": [["Rh", 1.14], ["P", 1.07], ["Rh", 0.8]], "P_at_the_top": {"height_A": 0.6, "neighbours_A": {"Rh": [2.25, 2.25, 2.32, 2.32, 2.41, 2.66]}, "next_atom_beyond_those_A": 2.98, "Voronoi_volume_A3": 13.4, "Bader_charge_e": 0.17}, "top_over_its_two_ends_eV": {"r²SCAN": [0.07, 0.36]}, "top_over_the_lowest_form_eV": {"r²SCAN": 0.86}}, {"hop": 2, "between_forms": ["C", "D"], "atoms_that_move_A": [["P", 2.28], ["Rh", 1.1]], "P_at_the_top": {"height_A": 0.16, "neighbours_A": {"Rh": [2.19, 2.19, 2.2, 2.47, 2.58]}, "next_atom_beyond_those_A": 2.94, "Voronoi_volume_A3": 14.3, "Bader_charge_e": 0.21}, "top_over_its_two_ends_eV": {"r²SCAN": [0.57, 0.49]}, "top_over_the_lowest_form_eV": {"r²SCAN": 1.06}}, {"hop": 3, "between_forms": ["one that isn't listed", "B"], "atoms_that_move_A": [["Rh", 2.64]], "Rh_at_the_top": {"height_A": 1.61, "neighbours_A": {"Rh": [2.43, 2.5, 2.5, 2.63, 2.63, 2.86, 2.93, 3.0]}, "next_atom_beyond_those_A": 3.16, "Voronoi_volume_A3": 16.5, "Bader_charge_e": 0.02}, "top_over_the_lowest_form_eV": {"r²SCAN": 1.15}}, {"hop": 4, "between_forms": ["C", "B"], "atoms_that_move_A": [["Rh", 2.32]], "Rh_at_the_top": {"height_A": 1.14, "neighbours_A": {"Rh": [2.42, 2.43, 2.45]}, "next_atom_beyond_those_A": 2.77, "Voronoi_volume_A3": 17.2, "Bader_charge_e": 0.03}, "top_over_its_two_ends_eV": {"r²SCAN": [0.71, 0.82]}, "top_over_the_lowest_form_eV": {"r²SCAN": 1.21}}], "lowest_route_along_[001]": {"hops_in_a_repeat": 14, "repeat_A": {"[001]": 3.8, "[1-30]": 0.0}, "highest_hop": 4, "migration_barrier_eV": {"r²SCAN": 1.21, "PBEsol": 1.13, "RPBE": 1.06}}, "lowest_route_along_[1-30]": {"highest_hop": 4, "migration_barrier_eV": {"r²SCAN": 1.21, "PBEsol": 1.13, "RPBE": 1.06}}}, {"defect": "P as an interstitial, or on a site beside an interstitial Rh atom", "searched": {"PET-MAD": {"starts": 139, "forms": 33, "paths": 475}, "r²SCAN": {"forms": 6, "paths": 11, "further_tops_looked_at": 13}}, "forms": [{"form": "A", "P": {"height_A": 0.73, "neighbours_A": {"Rh": [2.22, 2.26, 2.27, 2.28, 2.35, 2.49, 2.49]}, "next_atom_beyond_those_A": 2.87, "Voronoi_volume_A3": 11.2, "from_the_nearest_Rh_site_A": 1.87, "Bader_charge_e": 0.17}, "over_the_lowest_form_eV": {"r²SCAN": 0.0}}, {"form": "B", "P": {"height_A": 0.25, "neighbours_A": {"Rh": [2.15, 2.2, 2.21, 2.22, 2.34]}, "next_atom_beyond_those_A": 2.83, "Voronoi_volume_A3": 12.1, "from_the_nearest_Rh_site_A": 1.6, "Bader_charge_e": 0.3}, "over_the_lowest_form_eV": {"r²SCAN": 0.65}}, {"form": "C", "P": {"height_A": 0.67, "neighbours_A": {"Rh": [2.15, 2.18, 2.2, 2.2, 2.29, 2.32, 2.55]}, "next_atom_beyond_those_A": 3.48, "Voronoi_volume_A3": 10.5, "from_the_nearest_Rh_site_A": 1.71, "Bader_charge_e": 0.29}, "over_the_lowest_form_eV": {"r²SCAN": 0.96}}, {"form": "D", "P": {"height_A": 0.5, "neighbours_A": {"Rh": [2.26, 2.27, 2.29, 2.42, 2.44, 2.45]}, "next_atom_beyond_those_A": 2.84, "Voronoi_volume_A3": 12.9, "from_the_nearest_Rh_site_A": 0.61, "Bader_charge_e": 0.12}, "Rh_atom_farthest_off_a_site": {"height_A": 0.27, "neighbours_A": {"P": [2.26], "Rh": [2.43, 2.56, 2.56, 2.6, 2.61, 2.74, 2.89]}, "next_atom_beyond_those_A": 3.03, "Voronoi_volume_A3": 14.1, "from_the_nearest_Rh_site_A": 1.35}, "P_to_that_A": 2.26, "host_atoms_well_off_their_sites": 2, "over_the_lowest_form_eV": {"r²SCAN": 1.33}}], "lowest_form_over_the_lowest_state_of_P_here_eV": {"r²SCAN": 0.0, "PBEsol": 0.0, "RPBE": 0.0}, "main_hops": [{"hop": 1, "between_forms": ["B", "D"], "atoms_that_move_A": [["Rh", 1.61], ["P", 1.48], ["Rh", 1.23]], "P_at_the_top": {"height_A": 0.43, "neighbours_A": {"Rh": [2.21, 2.22, 2.22, 2.31, 2.49, 2.66]}, "next_atom_beyond_those_A": 2.84, "Voronoi_volume_A3": 12.9, "Bader_charge_e": 0.2}, "top_over_its_two_ends_eV": {"r²SCAN": [0.7, 0.02]}, "top_over_the_lowest_form_eV": {"r²SCAN": 1.35}}, {"hop": 2, "between_forms": ["one that isn't listed", "D"], "atoms_that_move_A": [["Rh", 1.24], ["Rh", 1.1]], "Rh_at_the_top": {"height_A": 1.63, "neighbours_A": {"Rh": [2.44, 2.47, 2.47, 2.48, 2.58, 2.59, 2.69, 2.77]}, "next_atom_beyond_those_A": 3.14, "Voronoi_volume_A3": 14.0, "Bader_charge_e": 0.01}, "top_over_the_lowest_form_eV": {"r²SCAN": 1.36}}, {"hop": 3, "between_forms": ["A", "C"], "atoms_that_move_A": [["P", 2.79]], "P_at_the_top": {"height_A": 1.3, "neighbours_A": {"Rh": [2.11, 2.14, 2.15, 2.33, 2.43, 2.61, 2.69]}, "next_atom_beyond_those_A": 3.0, "Voronoi_volume_A3": 12.2, "Bader_charge_e": 0.31}, "top_over_its_two_ends_eV": {"r²SCAN": [1.52, 0.56]}, "top_over_the_lowest_form_eV": {"r²SCAN": 1.52}}, {"hop": 4, "between_forms": ["A", "C"], "atoms_that_move_A": [["P", 2.55]], "P_at_the_top": {"height_A": 0.23, "neighbours_A": {"Rh": [2.11, 2.15, 2.16, 2.21, 2.47]}, "next_atom_beyond_those_A": 2.86, "Voronoi_volume_A3": 12.4, "Bader_charge_e": 0.38}, "top_over_its_two_ends_eV": {"r²SCAN": [1.61, 0.65]}, "top_over_the_lowest_form_eV": {"r²SCAN": 1.61}}], "lowest_route_along_[001]": {"hops_in_a_repeat": 4, "repeat_A": {"[001]": 3.8, "[1-30]": 0.0}, "highest_hop": 2, "migration_barrier_eV": {"r²SCAN": 1.36, "PBEsol": 1.53, "RPBE": 1.3}}, "lowest_route_along_[1-30]": {"hops_in_a_repeat": 4, "repeat_A": {"[001]": 7.6, "[1-30]": 6.01}, "highest_hop": 4, "migration_barrier_eV": {"r²SCAN": 1.61, "PBEsol": 1.82, "RPBE": 1.5}}}], "result": {"in the perfect crystal": {"carried_in_r²SCAN_by": "P in place of Rh, with one Rh vacancy", "activation_energy_eV": {"r²SCAN": 2.07, "PBEsol": 2.51, "RPBE": 1.89}}, "along [001]": {"carried_in_r²SCAN_by": "P as an interstitial, or on a site beside an interstitial Rh atom", "activation_energy_eV": {"r²SCAN": 1.36, "PBEsol": 1.53, "RPBE": 1.3}}, "along [1-30]": {"carried_in_r²SCAN_by": "P as an interstitial, or on a site beside an interstitial Rh atom", "activation_energy_eV": {"r²SCAN": 1.61, "PBEsol": 1.82, "RPBE": 1.5}}, "segregation_energy_eV_negative_if_bound": {"r²SCAN": -1.8, "PBEsol": -1.75, "RPBE": -1.74}, "easiest_top_over_the_lowest_state_in_the_perfect_crystal_eV": {"r²SCAN": -0.43, "PBEsol": -0.22, "RPBE": -0.44}, "easiest_direction_less_the_perfect_crystal_eV": {"r²SCAN": -0.71, "PBEsol": -0.98, "RPBE": -0.59}, "agreement": "The methods agree on the sign. In r²SCAN, PBEsol and RPBE the activation energy is lower along the boundary. They span 0.39 eV, or 40% of the largest.", "with_the_segregation_energy_counted": {"about": "That difference plus the segregation energy is the change in the activation energy of the flux of P, while it's dilute and in equilibrium with the perfect crystal. A strongly bound one soon fills its sites, and then gains less.", "easiest_direction_less_the_perfect_crystal_eV": {"r²SCAN": -2.5, "PBEsol": -2.74, "RPBE": -2.33}, "agreement": "The methods agree on the sign. In r²SCAN, PBEsol and RPBE that flux has a lower activation energy along the boundary. They span 0.41 eV, or 15% of the largest."}, "log10_rates": {"about": "The common logarithm of (kT/h) exp(−E/kT), per second, with that activation energy as E. The prefactor is assumed, and entropies and correlation are left out, so it may be off by a few powers of ten.", "at_100_C": {"easiest direction": {"r²SCAN": -5.5, "PBEsol": -7.8, "RPBE": -4.7, "spread": 3.1}, "perfect crystal": {"r²SCAN": -15.1, "PBEsol": -21.0, "RPBE": -12.6, "spread": 8.4}}, "at_400_C": {"easiest direction": {"r²SCAN": 3.0, "PBEsol": 1.7, "RPBE": 3.4, "spread": 1.7}, "perfect crystal": {"r²SCAN": -2.4, "PBEsol": -5.6, "RPBE": -1.0, "spread": 4.6}}}}, "structures": {"of": "P as an interstitial, or on a site beside an interstitial Rh atom, at the boundary, relaxed in r²SCAN", "cell_A": [[7.6012, 6.0093, 0.0], [-7.6012, 6.0093, 0.0], [0.0, 0.0, 23.541]], "boundary_at_z_A": 11.77, "symbols": "Rh Rh Rh Rh Rh Rh Rh Rh Rh Rh Rh Rh Rh Rh Rh Rh Rh Rh Rh Rh Rh Rh Rh Rh Rh Rh Rh Rh Rh Rh Rh Rh Rh Rh Rh Rh Rh Rh Rh Rh Rh Rh Rh Rh Rh Rh Rh Rh Rh Rh Rh Rh Rh Rh Rh Rh Rh Rh Rh Rh Rh Rh Rh Rh Rh Rh Rh Rh Rh Rh Rh Rh Rh Rh Rh Rh Rh Rh Rh Rh Rh Rh Rh Rh Rh Rh Rh Rh Rh Rh Rh Rh Rh Rh Rh Rh Rh Rh Rh Rh Rh Rh Rh Rh Rh Rh Rh Rh Rh Rh Rh Rh Rh Rh Rh Rh Rh Rh Rh Rh Rh Rh Rh Rh Rh Rh Rh Rh Rh Rh Rh Rh Rh Rh Rh Rh Rh Rh Rh Rh Rh Rh Rh Rh Rh Rh Rh Rh Rh Rh Rh Rh P", "lowest_form_A": [[-1.9, 8.8, 0.58], [-3.8, 6.89, 0.99], [-1.9, 11.11, 1.77], [-1.9, 8.11, 21.77], [-3.8, 9.9, 22.55], [-1.9, 11.8, 22.96], [1.9, 2.79, 0.58], [0.0, 0.88, 0.99], [1.9, 5.11, 1.77], [1.9, 2.1, 21.77], [0.0, 3.89, 22.55], [1.9, 5.79, 22.96], [1.9, 8.8, 0.58], [0.0, 6.89, 0.99], [1.9, 11.11, 1.77], [1.9, 8.11, 21.77], [0.0, 9.9, 22.55], [1.9, 11.8, 22.96], [5.7, 8.8, 0.58], [3.8, 6.89, 0.99], [5.7, 11.11, 1.77], [5.7, 8.11, 21.77], [3.8, 9.9, 22.55], [5.7, 11.8, 22.96], [-3.8, 9.32, 2.26], [-1.9, 7.52, 2.84], [-3.8, 11.72, 3.48], [-1.9, 9.91, 4.1], [-3.8, 8.12, 4.68], [-1.9, 6.34, 5.25], [-3.8, 10.53, 5.88], [-1.91, 8.73, 6.5], [-3.8, 6.94, 7.07], [-1.91, 11.15, 7.65], [-3.8, 9.35, 8.29], [-1.92, 7.54, 8.9], [-3.8, 11.75, 9.47], [-1.9, 9.95, 10.02], [-3.8, 8.15, 10.78], [-1.89, 6.25, 11.19], [-1.8, 9.09, 12.36], [-3.8, 10.74, 12.32], [-1.89, 6.84, 13.58], [-3.8, 8.64, 14.03], [-1.92, 10.45, 14.61], [-3.8, 6.26, 15.28], [-1.92, 8.09, 15.9], [-3.8, 9.89, 16.45], [-1.91, 11.68, 17.04], [-3.8, 7.49, 17.68], [-1.9, 9.3, 18.29], [-3.8, 11.09, 18.86], [-1.9, 6.88, 19.45], [-3.8, 8.69, 20.07], [-1.9, 10.51, 20.7], [-3.8, 6.3, 21.28], [0.0, 3.31, 2.26], [1.9, 1.51, 2.84], [0.0, 5.71, 3.47], [1.9, 3.9, 4.1], [0.0, 2.11, 4.67], [1.9, 0.32, 5.25], [0.0, 4.53, 5.87], [1.9, 2.72, 6.5], [0.0, 0.93, 7.06], [1.9, 5.14, 7.65], [0.01, 3.34, 8.26], [1.91, 1.53, 8.9], [-0.02, 5.75, 9.46], [1.89, 3.94, 10.02], [-0.0, 2.15, 10.7], [1.88, 0.24, 11.19], [1.8, 3.08, 12.36], [-0.0, 5.08, 12.78], [1.88, 0.83, 13.58], [-0.01, 2.67, 14.1], [1.91, 4.44, 14.6], [0.02, 0.25, 15.31], [1.91, 2.08, 15.9], [0.01, 3.88, 16.48], [1.9, 5.67, 17.04], [0.0, 1.47, 17.67], [1.9, 3.29, 18.29], [0.0, 5.08, 18.87], [1.9, 0.87, 19.45], [0.0, 2.68, 20.07], [1.9, 4.5, 20.7], [-0.0, 0.29, 21.28], [-0.0, 9.32, 2.26], [1.9, 7.52, 2.85], [-0.0, 11.72, 3.47], [1.9, 9.91, 4.1], [-0.0, 8.12, 4.67], [1.9, 6.33, 5.25], [-0.0, 10.54, 5.87], [1.9, 8.73, 6.48], [-0.01, 6.94, 7.06], [1.91, 11.16, 7.64], [-0.01, 9.35, 8.26], [1.89, 7.55, 8.86], [0.01, 11.76, 9.45], [1.88, 9.95, 9.98], [-0.0, 8.16, 10.7], [1.83, 6.28, 11.15], [1.86, 9.22, 12.35], [-0.01, 11.09, 12.78], [1.79, 6.88, 13.58], [-0.0, 8.68, 14.11], [1.9, 10.46, 14.66], [-0.02, 6.26, 15.31], [1.9, 8.09, 15.93], [-0.01, 9.89, 16.48], [1.91, 11.68, 17.07], [-0.01, 7.48, 17.67], [1.89, 9.3, 18.3], [-0.01, 11.09, 18.87], [1.89, 6.88, 19.44], [-0.01, 8.69, 20.07], [1.9, 10.51, 20.7], [0.0, 6.3, 21.28], [3.8, 9.32, 2.26], [5.7, 7.52, 2.85], [3.8, 11.72, 3.47], [5.7, 9.91, 4.09], [3.8, 8.12, 4.67], [5.7, 6.33, 5.25], [3.8, 10.55, 5.84], [5.7, 8.73, 6.48], [3.8, 6.94, 7.06], [5.69, 11.16, 7.64], [3.8, 9.37, 8.23], [5.7, 7.55, 8.86], [3.8, 11.75, 9.5], [5.71, 9.96, 9.98], [3.8, 8.25, 10.68], [5.77, 6.28, 11.15], [5.74, 9.22, 12.35], [3.79, 11.12, 12.75], [5.8, 6.88, 13.58], [3.8, 8.72, 14.08], [5.69, 10.46, 14.66], [3.8, 6.27, 15.29], [5.7, 8.09, 15.93], [3.8, 9.88, 16.51], [5.68, 11.68, 17.07], [3.8, 7.48, 17.68], [5.71, 9.3, 18.3], [3.8, 11.1, 18.89], [5.7, 6.88, 19.44], [3.8, 8.68, 20.06], [5.7, 10.51, 20.7], [3.8, 6.29, 21.28], [3.8, 6.98, 12.5]], "top_of_the_easiest_route_A": [[-1.9, 8.8, 0.58], [-3.8, 6.89, 0.99], [-1.9, 11.11, 1.77], [-1.9, 8.11, 21.77], [-3.8, 9.9, 22.55], [-1.9, 11.8, 22.96], [1.9, 2.79, 0.58], [0.0, 0.88, 0.99], [1.9, 5.11, 1.77], [1.9, 2.1, 21.77], [0.0, 3.89, 22.55], [1.9, 5.79, 22.96], [1.9, 8.8, 0.58], [0.0, 6.89, 0.99], [1.9, 11.11, 1.77], [1.9, 8.11, 21.77], [0.0, 9.9, 22.55], [1.9, 11.8, 22.96], [5.7, 8.8, 0.58], [3.8, 6.89, 0.99], [5.7, 11.11, 1.77], [5.7, 8.11, 21.77], [3.8, 9.9, 22.55], [5.7, 11.8, 22.96], [-3.8, 9.32, 2.25], [-1.9, 7.52, 2.85], [-3.79, 11.72, 3.47], [-1.89, 9.92, 4.1], [-3.8, 8.13, 4.67], [-1.9, 6.34, 5.26], [-3.77, 10.55, 5.87], [-1.87, 8.74, 6.47], [-3.8, 6.96, 7.05], [-1.86, 11.17, 7.65], [-3.73, 9.35, 8.24], [-1.88, 7.55, 8.88], [-1.85, 10.06, 10.08], [-3.77, 8.15, 10.75], [-1.9, 6.27, 11.18], [-1.9, 9.11, 12.38], [-3.81, 11.02, 12.72], [-1.92, 6.84, 13.58], [-3.81, 8.65, 14.08], [-1.92, 10.45, 14.64], [-3.82, 6.28, 15.28], [-1.91, 8.08, 15.91], [-3.81, 9.88, 16.47], [-1.92, 11.67, 17.04], [-3.81, 7.48, 17.67], [-1.91, 9.3, 18.29], [-3.81, 11.09, 18.87], [-1.91, 6.88, 19.45], [-3.81, 8.69, 20.07], [-1.9, 10.51, 20.7], [-3.8, 6.3, 21.28], [0.0, 3.31, 2.26], [1.9, 1.51, 2.84], [0.0, 5.71, 3.47], [1.91, 3.91, 4.1], [0.01, 2.12, 4.68], [1.91, 0.33, 5.25], [0.01, 4.55, 5.86], [1.92, 2.74, 6.5], [0.01, 0.95, 7.09], [1.92, 5.16, 7.62], [0.03, 3.36, 8.23], [1.88, 1.56, 8.91], [-0.0, 5.83, 9.42], [2.17, 3.96, 9.98], [-0.08, 3.61, 10.78], [1.98, 0.19, 11.19], [1.91, 3.17, 12.36], [-0.02, 5.15, 12.84], [1.87, 0.86, 13.55], [-0.02, 2.66, 14.07], [1.88, 4.45, 14.67], [-0.03, 0.26, 15.26], [1.88, 2.07, 15.89], [-0.02, 3.86, 16.49], [1.88, 5.66, 17.07], [-0.02, 1.46, 17.66], [1.89, 3.28, 18.3], [-0.01, 5.08, 18.87], [1.89, 0.87, 19.44], [-0.01, 2.67, 20.07], [1.9, 4.5, 20.7], [-0.0, 0.29, 21.28], [0.0, 9.32, 2.25], [1.91, 7.52, 2.84], [0.0, 11.72, 3.47], [1.9, 9.91, 4.1], [0.01, 8.12, 4.65], [1.92, 6.34, 5.24], [0.01, 10.54, 5.87], [1.89, 8.72, 6.47], [0.01, 6.94, 7.04], [1.9, 11.16, 7.64], [0.01, 9.34, 8.28], [1.92, 7.53, 8.91], [0.06, 11.72, 9.43], [1.93, 9.92, 10.0], [0.02, 8.16, 10.74], [1.83, 6.2, 11.19], [1.88, 9.18, 12.36], [0.02, 10.99, 12.82], [1.87, 6.86, 13.57], [-0.01, 8.64, 14.08], [1.88, 10.47, 14.65], [-0.01, 6.26, 15.3], [1.88, 8.07, 15.92], [-0.02, 9.88, 16.48], [1.88, 11.68, 17.05], [-0.01, 7.49, 17.69], [1.89, 9.29, 18.3], [-0.01, 11.09, 18.87], [1.89, 6.88, 19.45], [-0.01, 8.69, 20.07], [1.9, 10.51, 20.7], [-0.0, 6.29, 21.28], [3.8, 9.32, 2.26], [5.71, 7.52, 2.85], [3.8, 11.72, 3.48], [5.71, 9.91, 4.11], [3.82, 8.13, 4.68], [5.72, 6.34, 5.25], [3.8, 10.54, 5.87], [5.72, 8.74, 6.52], [3.83, 6.95, 7.06], [5.7, 11.14, 7.68], [3.77, 9.32, 8.21], [5.79, 7.59, 9.03], [3.77, 11.87, 9.43], [5.19, 9.97, 10.14], [3.81, 7.96, 11.01], [7.22, 7.24, 11.47], [5.65, 9.24, 12.46], [3.79, 11.1, 12.79], [5.62, 6.82, 13.49], [3.74, 8.67, 14.09], [5.67, 10.48, 14.7], [3.78, 6.27, 15.27], [5.68, 8.07, 15.89], [3.77, 9.88, 16.48], [5.69, 11.68, 17.07], [3.79, 7.47, 17.67], [5.69, 9.28, 18.28], [3.79, 11.09, 18.87], [5.69, 6.87, 19.44], [3.8, 8.68, 20.06], [5.7, 10.5, 20.69], [3.8, 6.3, 21.28], [-3.76, 11.8, 9.44], [-2.32, 12.06, 11.24]]}, "run_times": ["search for forms and paths on the learned potential PET-MAD, 33 runs (107 to 153 atoms): 2 to 2,574 s each on 8 vCPUs (AMD EPYC, Intel Xeon).", "search for forms and paths on the learned potential PET-MAD, 2 runs (151 to 153 atoms): 3,373 to 3,469 s each on 16 vCPUs (Intel Xeon).", "r²SCAN relaxations of forms, paths and saddles in the DFT code, 84 runs (107 to 153 atoms): 194 to 4,697 s each on 8 vCPUs (AMD EPYC, Intel Xeon).", "r²SCAN single point, with a search for lower electronic states, in the DFT code, 4 runs (151 to 152 atoms): 1,059 to 3,455 s each on 16 vCPUs (AMD EPYC, Intel Xeon 6975P-C).", "PBEsol stresses of the perfect crystal, for its lattice, in the DFT code (1 atoms): 6 s on 16 vCPUs (AMD EPYC).", "PBEsol single point, with a search for lower electronic states, in the DFT code, 7 runs (151 to 153 atoms): 23 to 30 s each on one H100.", "RPBE stresses of the perfect crystal, for its lattice, in the DFT code (1 atoms): 5 s on 16 vCPUs (AMD EPYC).", "RPBE single point, with a search for lower electronic states, in the DFT code, 7 runs (151 to 153 atoms): 25 to 34 s each on one H100.", "r²SCAN single point, with a search for lower electronic states, in the DFT code, 20 runs (107 to 153 atoms): 33 to 64 s each on one H100.", "r²SCAN single point, with a search for lower electronic states, in the DFT code, 2 runs (108 to 152 atoms): 39 to 40 s each on one H200.", "PBEsol single point, with a search for lower electronic states, in the DFT code (152 atoms): 24 s on one H200.", "RPBE single point, with a search for lower electronic states, in the DFT code (152 atoms): 23 s on one H200.", "PBEsol single point, with a search for lower electronic states, in the DFT code, 6 runs (107 to 109 atoms): 139 to 561 s each on 8 vCPUs (AMD EPYC, AMD EPYC 9755).", "RPBE single point, with a search for lower electronic states, in the DFT code, 6 runs (107 to 109 atoms): 259 to 474 s each on 8 vCPUs (AMD EPYC, AMD EPYC 9755)."]}